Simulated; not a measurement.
{"material": "P4₂/mnm IrO₂(100) on P-3m1 Ho₂O₂Se(01-11)", "family": "metals on semiconductors and insulators", "design": {"substrate": "Ho2O2Se", "film": "IrO2", "fit": 1}, "method": "One abrupt interface between two stoichiometric slabs in vacuum, at 0 K, with the film strained to the substrate. Indices are on the axes of each space group's standard setting. Each crystal was relaxed beforehand in r²SCAN+rVV10 in VASP. The learned potential PET-MAD ranked its faces and endings, and with D3 chose the arrangement, and but for magnetic metals and some other magnets set the film's thinning and inner displacements and each slab's far face, which DFT holds as they are. r²SCAN+rVV10 in our DFT code (PAW, 480 eV, dipole correction) relaxed up to 6 Å on each side of the interface, and the same atoms of each slab alone, for up to three pairs of endings. The values are those of the pair with the highest work of separation less the cost of its two cuts, which is the potential's less what the bare slabs gain in DFT. Band edges are those of the unstrained bulk crystals in HSE06, plus any spin–orbit shift from r²SCAN in VASP, lined up by the atoms' potentials in each slab's middle, and followed to the interface along any field there.", "check_against_measurements": {"summary": "The barriers were compared with published measurements on 249 pairs, whatever face was measured and with a pair's two barriers related by its measured gap, and were 0.45 eV off for electrons and 0.53 for holes (root mean square), with the largest misses on wide gaps. Their differences between two substrates under one metal beat predicting none, though for electrons only narrowly without the gaps of over 5 eV, but those between two metals on one substrate didn't: they were 0.44 eV off against 0.38, though 70% of those measured at 0.2 eV or more had the right sign. The works were compared with those of 62 pairs, mostly from liquid drops on ceramics or glass and then raised by 28% (the median by which the solid metals' calculated surface energies exceed their liquids' measured surface tensions), and were 0.76 J/m² too high on average, most of all on nitrides, SiC and diamond, and their differences were worse than predicting none (1.04 against 0.54 J/m²). The dipole is unchecked. Where two metals' barriers were calculated to differ by 0.65 eV or more, the measured difference was typically a third of that, so a ranking of metals is the calculation's, and may not hold in real contacts. The 25 electron barriers that were calculated at 0.6 eV or less, with 1.5 eV or more for holes, were 0.5 eV too low on average. About a fifth of the library was added after this comparison: most of its magnets, ordered alloys and semimetals, every crystal of over 24 atoms, and those with Pr, Nd or a noble gas. Eleven electron barriers with those metals, seven of them Cr's, were then 0.77 eV off, or 0.43 without Cr on BN, which was 2.2 eV too low. Three more were stopped unfinished.", "properties": {"electron barrier": {"bar": "missed, with an error in a change of substrate of 0.63 eV, against a bar of 0.40 and 1.31 for predicting no change", "least_change_taken_as_resolved": "0.65 eV"}, "hole barrier": {"bar": "missed, with an error in a change of substrate of 0.80 eV, against a bar of 0.40 and 1.71 for predicting no change", "least_change_taken_as_resolved": "0.8 eV"}}, "failed": {"a barrier's change between two metals on one substrate": "an error of 0.44 eV, against a bar of 0.40 and 0.38 for predicting no change", "work of separation": "an error in a change of 1.04 J/m², against a bar of 0.45 and 0.54 for predicting no change"}}, "known_limit": "Against measurements of liquid metals on crystals with a gap, this method's works of separation did worse than predicting no change. They are those of ideal, clean faces, and can be many times the measured ones, above all on diamond, SiC and nitrides. Where our DFT code holds a lanthanide's 4f shell in the core, it uses pslibrary's PAW files with an added f projector. That projector was set by agreement with VASP, so a repeat in VASP isn't wholly independent.", "warnings": ["The 4f electrons of Ho are held in the core, as for a trivalent atom, by pslibrary's PAW files with an added f projector that was set by agreement with VASP.", "Nothing tests how far the two crystals would react in time, or whether this interface could be grown. Other faces, endings or oxygen contents can give very different values."], "caution": "Some of these results are doubtful; see the notes after them.", "substrate": {"formula": "Ho2O2Se", "space_group": "P-3m1", "lattice_lengths_A": [3.79, 3.79, 6.744], "face": "(01-11)", "cells_in_the_ending": 1, "outer_planes_before_relaxing": "O, Ho₂Se at 0.9 Å, O at 1.7 Å, O at 3.0 Å", "on_the_relaxed_bare_face": "each element's outermost atom lies at a depth of 0.0 Å for O, 0.4 Å for Se and 0.6 Å for Ho", "hse06_gap_eV": 2.96, "r2scan_rvv10_gap_without_spin_orbit_coupling_eV": 2.48, "spin_orbit_coupling_included": true, "bare_ionisation_energy_eV": 5.27, "bare_electron_affinity_eV": 2.31}, "film": {"formula": "IrO2", "space_group": "P4_2/mnm", "lattice_lengths_A": [4.47, 4.47, 3.159], "face": "(100)", "cells_in_the_ending": 1, "outer_planes_before_relaxing": "O, Ir at 0.9 Å, O at 1.7 Å, O at 2.2 Å", "on_the_relaxed_bare_face": "each element's outermost atom lies at a depth of 0.0 Å for O and 0.9 Å for Ir", "note": "The lattice lengths are the unstrained crystal's, and the bare levels the strained film's.", "bare_work_function_eV": 6.21}, "fit": "6 cells of IrO₂(100) on 3 of Ho₂O₂Se(01-11), with [021] along [10-1-1], in 85.3 Å² and 213 atoms; the film is strained by +3.9% and −3.1% in the plane and −0.5% along its normal", "values": {"electron_barrier_eV": 2.65, "hole_barrier_eV": 0.31, "work_of_separation_J_per_m2": 1.62, "shortest_distance_across_A": 1.94, "interface_dipole_eV": 1.26}, "standard_errors": {}, "definitions": {"electron_barrier_eV": "The substrate's conduction edge less the Fermi level.", "hole_barrier_eV": "The Fermi level less the substrate's valence edge.", "work_of_separation_J_per_m2": "The energy to part the interface into two relaxed slabs, with the film still strained.", "shortest_distance_across_A": "The shortest distance between an atom of the substrate and one of the film.", "interface_dipole_eV": "How far joining raises the film's levels against the substrate's, from where a common vacuum level puts them."}, "search": ["the learned potential PET-MAD, with D3's dispersion, relaxed 32 placings, and has a work of separation of 1.32 J/m² for this one", "Ho₂O₂Se ends, before relaxing and in one cell of its face, in O, Ho₂Se at 0.9 Å, O at 1.7 Å, O at 3.0 Å", "IrO₂ ends, before relaxing and in one cell of its face, in O, Ir at 0.9 Å, O at 1.7 Å, O at 2.2 Å", "the potential has no spin, and was given Y in place of Ho"], "other_endings": [], "bonding": "shortest distance across 1.94 Å (Ir–O, the film's atom first); contacts within 1.17 times their covalent radii and 0.7 Å of both atoms' shortest: Ir–O 2.3 per nm² at 1.94–2.06 Å, O–Ho 9.4 per nm² at 2.19–2.48 Å, Ir–Se 3.5 per nm² at 2.57–2.73 Å, Ir–Ho 1.2 per nm² at 2.83 Å", "structure": {"cell_A": [[5.684, 7.5, 0.0], [-5.684, 7.5, 0.0], [0.0, 0.0, 48.0]], "symbols": "O Ho Se Ho O O Ho Se Ho O O Ho Se Ho O O Ho Se Ho O O Ho Se Ho O O Ho Se Ho O O Ho Se Ho O O Ho Se Ho O O Ho Se Ho O O Ho Se Ho O O Ho Se Ho O O Ho Se Ho O O Ho Se Ho O O Ho Se Ho O O Ho Se Ho O O Ho Se Ho O O Ho Se Ho O O Ho Se Ho O O Ho Se Ho O O Ho Se Ho O O Ho Se Ho O O Ir O O Ir O O Ir O O Ir O O Ir O O Ir O O Ir O O Ir O O Ir O O Ir O O Ir O O Ir O O Ir O O Ir O O Ir O O Ir O O Ir O O Ir O O Ir O O Ir O O Ir O O Ir O O Ir O O Ir O O Ir O O Ir O O Ir O O Ir O O Ir O O Ir O O Ir O O Ir O O Ir O O Ir O O Ir O O Ir O", "substrate_atoms": 105, "positions_from_the_learned_potential_A": [[-0.0, 11.94, 7.23], [1.89, 10.95, 7.83], [0.0, 8.6, 7.71], [-0.0, 13.9, 8.2], [-3.79, 5.45, 8.94], [1.9, 10.41, 10.03], [0.0, 9.42, 10.76], [0.0, 14.69, 10.96], [1.9, 12.43, 11.1], [0.0, 11.44, 11.8], [-0.0, 8.97, 13.05], [1.89, 7.99, 13.79], [-3.79, 5.74, 13.92], [-0.0, 11.0, 14.04], [1.89, 10.02, 14.78], [1.89, 7.54, 16.0], [-3.79, 6.55, 16.74], [0.0, 11.81, 16.87], [1.89, 9.56, 16.99], [0.0, 8.58, 17.73], [-3.79, 6.1, 18.96], [0.0, 12.62, 19.69], [1.89, 10.37, 19.82], [-0.0, 8.13, 19.94], [0.0, 14.64, 20.68], [0.06, 12.13, 21.89], [1.91, 11.15, 22.75], [0.02, 8.9, 22.9], [0.05, 14.22, 22.87], [-3.8, 5.69, 23.72], [1.93, 10.73, 25.03], [0.01, 9.73, 25.69], [-2.11, 7.29, 26.29], [1.69, 12.77, 26.0], [-0.06, 11.68, 26.85], [1.89, 4.44, 7.23], [-1.9, 10.95, 7.83], [-3.79, 8.6, 7.71], [1.89, 6.4, 8.2], [3.79, 5.45, 8.94], [-1.89, 10.41, 10.03], [-3.79, 9.42, 10.76], [1.9, 7.19, 10.96], [-1.89, 12.43, 11.1], [1.9, 3.94, 11.8], [-3.79, 8.97, 13.05], [-1.89, 7.99, 13.79], [3.79, 5.74, 13.92], [1.89, 3.5, 14.04], [-1.89, 10.02, 14.78], [-1.89, 7.54, 16.0], [3.79, 6.55, 16.74], [1.89, 4.31, 16.87], [-1.89, 9.56, 16.99], [-3.79, 8.58, 17.73], [3.79, 6.1, 18.96], [1.89, 5.12, 19.69], [-1.89, 10.37, 19.82], [-3.79, 8.13, 19.94], [1.89, 7.14, 20.68], [1.9, 4.67, 21.9], [-1.86, 11.18, 22.69], [-3.77, 9.0, 22.88], [1.92, 6.6, 22.97], [3.91, 5.74, 23.56], [-1.75, 10.71, 24.9], [1.77, 2.81, 25.75], [-0.04, 0.13, 25.52], [3.9, 5.31, 25.81], [1.92, 4.91, 25.1], [-1.9, 4.44, 7.23], [-0.0, 3.45, 7.83], [3.79, 8.6, 7.71], [-1.9, 6.4, 8.2], [0.0, 5.45, 8.94], [0.0, 2.91, 10.03], [3.79, 9.42, 10.76], [-1.89, 7.19, 10.96], [0.0, 4.93, 11.1], [-1.89, 3.94, 11.8], [3.79, 8.97, 13.05], [0.0, 0.49, 13.79], [0.0, 5.74, 13.92], [-1.89, 3.5, 14.04], [0.0, 2.52, 14.78], [-0.0, 0.04, 16.0], [0.0, 6.55, 16.74], [-1.89, 4.31, 16.87], [-0.0, 2.06, 16.99], [3.79, 8.58, 17.73], [-0.0, 6.1, 18.96], [-1.89, 5.12, 19.69], [0.0, 2.87, 19.82], [3.79, 8.13, 19.94], [-1.89, 7.14, 20.68], [-1.95, 4.68, 21.9], [-0.04, 3.75, 22.65], [3.75, 8.91, 22.83], [-1.97, 6.71, 22.92], [-0.1, 5.89, 23.6], [-0.23, 3.39, 24.73], [-1.71, 2.49, 25.96], [2.3, 7.82, 26.58], [0.1, 5.56, 25.95], [0.17, 3.75, 27.13], [-3.4, 9.35, 40.77], [-2.03, 8.39, 39.75], [-2.24, 10.19, 38.89], [-3.22, 7.7, 38.41], [-4.87, 8.45, 37.52], [-0.84, 9.19, 36.65], [-3.69, 9.19, 36.16], [-2.03, 8.45, 35.28], [-2.26, 10.21, 34.43], [-3.21, 7.7, 33.91], [-4.88, 8.44, 33.05], [-0.86, 9.18, 32.22], [-3.7, 9.16, 31.68], [-2.01, 8.46, 30.83], [-2.2, 10.25, 29.96], [-3.15, 7.76, 29.41], [-4.89, 8.37, 28.7], [-0.83, 9.25, 27.68], [0.39, 11.85, 40.77], [1.76, 10.89, 39.75], [1.55, 12.69, 38.89], [0.57, 10.2, 38.41], [-1.08, 10.95, 37.52], [-2.73, 4.19, 36.65], [0.1, 11.69, 36.16], [1.76, 10.95, 35.28], [1.52, 12.71, 34.43], [0.58, 10.2, 33.91], [-1.08, 10.95, 33.05], [-2.77, 4.17, 32.2], [0.08, 11.66, 31.62], [1.76, 10.95, 30.78], [1.61, 12.72, 29.96], [0.65, 10.26, 29.31], [-1.07, 11.01, 28.52], [-2.49, 4.21, 27.46], [-1.51, 6.85, 40.77], [-0.14, 5.89, 39.75], [-0.34, 7.69, 38.89], [-1.33, 5.2, 38.41], [-2.97, 5.95, 37.52], [1.06, 6.69, 36.65], [-1.8, 6.69, 36.16], [-0.14, 5.95, 35.28], [-0.37, 7.71, 34.43], [-1.32, 5.2, 33.91], [-2.98, 5.94, 33.05], [1.04, 6.68, 32.23], [-1.8, 6.68, 31.66], [-0.11, 5.95, 30.83], [-0.35, 7.78, 30.05], [-1.21, 5.24, 29.4], [-2.87, 6.02, 28.51], [0.65, 6.42, 28.02], [2.28, 9.35, 40.77], [3.65, 8.39, 39.75], [3.45, 10.19, 38.89], [2.46, 7.7, 38.41], [0.82, 8.45, 37.52], [-0.84, 1.69, 36.65], [1.99, 9.19, 36.16], [3.65, 8.45, 35.28], [3.42, 10.21, 34.43], [2.47, 7.7, 33.91], [0.81, 8.45, 33.06], [-0.87, 1.68, 32.19], [1.96, 9.18, 31.67], [3.62, 8.44, 30.82], [3.42, 10.22, 29.99], [2.38, 7.68, 29.5], [0.77, 8.36, 28.54], [-0.92, 1.6, 27.92], [0.39, 4.35, 40.77], [1.76, 3.39, 39.75], [1.55, 5.19, 38.89], [0.57, 2.7, 38.41], [-1.08, 3.45, 37.52], [2.95, 4.19, 36.65], [0.1, 4.19, 36.16], [1.76, 3.45, 35.28], [1.52, 5.21, 34.43], [0.58, 2.7, 33.91], [-1.09, 3.45, 33.05], [2.95, 4.18, 32.21], [0.1, 4.18, 31.67], [1.8, 3.43, 30.84], [1.63, 5.19, 30.06], [0.6, 2.66, 29.53], [-1.0, 3.42, 28.66], [2.95, 4.13, 27.55], [4.18, 6.85, 40.77], [-0.14, 13.39, 39.75], [5.34, 7.69, 38.89], [-1.33, 12.7, 38.41], [2.71, 5.95, 37.52], [-4.63, 6.69, 36.65], [3.89, 6.69, 36.16], [-0.14, 13.45, 35.28], [5.31, 7.71, 34.43], [-1.32, 12.71, 33.91], [2.71, 5.94, 33.06], [-4.66, 6.66, 32.19], [3.86, 6.66, 31.66], [-0.14, 13.43, 30.77], [5.26, 7.69, 30.01], [-1.31, 12.81, 29.28], [2.54, 5.99, 28.51], [-4.62, 6.62, 27.86]], "relaxed_positions_A": [[-0.0, 11.94, 7.23], [1.89, 10.95, 7.83], [0.0, 8.6, 7.71], [-0.0, 13.9, 8.2], [-3.79, 5.45, 8.94], [1.9, 10.41, 10.03], [0.0, 9.42, 10.76], [0.0, 14.69, 10.96], [1.9, 12.43, 11.1], [0.0, 11.44, 11.8], [0.0, 8.97, 13.05], [1.89, 7.99, 13.79], [-3.79, 5.74, 13.92], [0.0, 11.0, 14.04], [1.89, 10.02, 14.78], [1.89, 7.54, 16.0], [-3.79, 6.55, 16.74], [0.0, 11.81, 16.87], [1.89, 9.56, 16.99], [0.0, 8.58, 17.73], [-3.79, 6.1, 18.96], [0.0, 12.62, 19.69], [1.89, 10.37, 19.82], [0.0, 8.13, 19.94], [0.0, 14.64, 20.68], [0.06, 12.13, 21.87], [1.91, 11.16, 22.7], [0.02, 8.9, 22.86], [0.07, 14.2, 22.83], [-3.81, 5.68, 23.67], [1.9, 10.74, 24.95], [-0.01, 9.73, 25.6], [-2.1, 7.27, 26.22], [1.67, 12.73, 25.91], [-0.07, 11.67, 26.75], [1.89, 4.44, 7.23], [-1.9, 10.95, 7.83], [-3.79, 8.6, 7.71], [1.89, 6.4, 8.2], [3.79, 5.45, 8.94], [-1.89, 10.41, 10.03], [-3.79, 9.42, 10.76], [1.9, 7.19, 10.96], [-1.89, 12.43, 11.1], [1.9, 3.94, 11.8], [-3.79, 8.97, 13.05], [-1.89, 7.99, 13.79], [3.79, 5.74, 13.92], [1.89, 3.5, 14.04], [-1.89, 10.02, 14.78], [-1.89, 7.54, 16.0], [3.79, 6.55, 16.74], [1.89, 4.31, 16.87], [-1.89, 9.56, 16.99], [-3.79, 8.58, 17.73], [3.79, 6.1, 18.96], [1.89, 5.12, 19.69], [-1.89, 10.37, 19.82], [-3.79, 8.13, 19.94], [1.89, 7.14, 20.68], [1.91, 4.67, 21.89], [-1.87, 11.19, 22.65], [-3.77, 9.01, 22.86], [1.92, 6.59, 22.94], [3.93, 5.75, 23.53], [-1.77, 10.72, 24.85], [1.77, 2.85, 25.68], [0.0, 0.17, 25.5], [3.9, 5.31, 25.72], [1.91, 4.92, 25.01], [-1.9, 4.44, 7.23], [-0.0, 3.45, 7.83], [3.79, 8.6, 7.71], [-1.9, 6.4, 8.2], [0.0, 5.45, 8.94], [0.0, 2.91, 10.03], [3.79, 9.42, 10.76], [-1.89, 7.19, 10.96], [0.0, 4.93, 11.1], [-1.89, 3.94, 11.8], [3.79, 8.97, 13.05], [0.0, 0.49, 13.79], [0.0, 5.74, 13.92], [-1.89, 3.5, 14.04], [0.0, 2.52, 14.78], [0.0, 0.04, 16.0], [0.0, 6.55, 16.74], [-1.89, 4.31, 16.87], [0.0, 2.06, 16.99], [3.79, 8.58, 17.73], [0.0, 6.1, 18.96], [-1.89, 5.12, 19.69], [0.0, 2.87, 19.82], [3.79, 8.13, 19.94], [-1.89, 7.14, 20.68], [-1.95, 4.68, 21.89], [-0.04, 3.77, 22.63], [3.77, 8.91, 22.87], [-1.97, 6.7, 22.88], [-0.1, 5.88, 23.55], [-0.25, 3.43, 24.71], [-1.77, 2.49, 25.85], [2.27, 7.83, 26.43], [0.09, 5.55, 25.86], [0.22, 3.79, 27.1], [-3.43, 9.34, 40.63], [-2.06, 8.39, 39.61], [-2.26, 10.18, 38.75], [-3.25, 7.69, 38.27], [-4.89, 8.44, 37.39], [-0.87, 9.18, 36.51], [-3.72, 9.19, 36.02], [-2.06, 8.44, 35.15], [-2.29, 10.2, 34.29], [-3.24, 7.7, 33.77], [-4.9, 8.43, 32.92], [-0.87, 9.17, 32.1], [-3.7, 9.15, 31.56], [-2.03, 8.45, 30.71], [-2.23, 10.23, 29.86], [-3.17, 7.76, 29.27], [-4.92, 8.35, 28.58], [-0.81, 9.24, 27.58], [0.36, 11.84, 40.63], [1.73, 10.89, 39.61], [1.53, 12.68, 38.75], [0.54, 10.19, 38.27], [-1.1, 10.94, 37.39], [-2.76, 4.18, 36.51], [0.07, 11.69, 36.02], [1.73, 10.94, 35.15], [1.5, 12.7, 34.29], [0.55, 10.2, 33.77], [-1.1, 10.94, 32.92], [-2.78, 4.16, 32.07], [0.07, 11.66, 31.5], [1.74, 10.94, 30.66], [1.59, 12.72, 29.85], [0.64, 10.25, 29.22], [-1.07, 10.99, 28.42], [-2.48, 4.22, 27.32], [-1.53, 6.84, 40.63], [-0.16, 5.89, 39.61], [-0.37, 7.68, 38.75], [-1.35, 5.19, 38.27], [-3.0, 5.94, 37.39], [1.03, 6.68, 36.51], [-1.82, 6.69, 36.02], [-0.17, 5.94, 35.15], [-0.4, 7.7, 34.29], [-1.34, 5.2, 33.77], [-3.0, 5.93, 32.91], [1.03, 6.67, 32.1], [-1.81, 6.67, 31.54], [-0.14, 5.94, 30.7], [-0.37, 7.77, 29.93], [-1.23, 5.24, 29.25], [-2.86, 6.03, 28.37], [0.68, 6.45, 27.93], [2.26, 9.34, 40.63], [3.63, 8.39, 39.61], [3.42, 10.18, 38.75], [2.44, 7.69, 38.27], [0.79, 8.44, 37.39], [-0.87, 1.68, 36.51], [1.97, 9.19, 36.02], [3.62, 8.44, 35.15], [3.39, 10.2, 34.29], [2.45, 7.7, 33.77], [0.79, 8.44, 32.93], [-0.88, 1.67, 32.06], [1.95, 9.18, 31.55], [3.59, 8.43, 30.7], [3.38, 10.22, 29.86], [2.37, 7.66, 29.38], [0.77, 8.38, 28.45], [-0.94, 1.61, 27.79], [0.36, 4.34, 40.63], [1.73, 3.39, 39.61], [1.53, 5.18, 38.75], [0.54, 2.69, 38.27], [-1.1, 3.44, 37.39], [2.92, 4.18, 36.51], [0.07, 4.19, 36.02], [1.73, 3.44, 35.15], [1.5, 5.2, 34.29], [0.55, 2.7, 33.77], [-1.11, 3.43, 32.92], [2.93, 4.17, 32.08], [0.09, 4.17, 31.55], [1.76, 3.42, 30.72], [1.58, 5.17, 29.93], [0.56, 2.63, 29.43], [-1.01, 3.41, 28.54], [2.94, 4.13, 27.45], [4.15, 6.84, 40.63], [-0.16, 13.39, 39.61], [5.32, 7.68, 38.75], [-1.35, 12.69, 38.27], [2.69, 5.94, 37.39], [-4.66, 6.68, 36.51], [3.86, 6.69, 36.02], [-0.17, 13.44, 35.15], [5.29, 7.7, 34.29], [-1.34, 12.7, 33.77], [2.69, 5.93, 32.93], [-4.67, 6.66, 32.06], [3.86, 6.66, 31.53], [-0.16, 13.42, 30.65], [5.23, 7.68, 29.87], [-1.32, 12.79, 29.18], [2.55, 5.96, 28.41], [-4.62, 6.58, 27.74]], "largest_force_eV_per_A": 0.056}, "notes_on_the_results": {"warnings": ["The joined cell has rearranged, moving an atom of O in Ho₂O₂Se by 2.2 Å, and another search could end elsewhere."]}, "run_times": ["structure search with the learned potential PET-MAD and D3 (213 atoms): 922 s on 16 vCPUs (AMD EPYC).", "r²SCAN+rVV10 potentials and edges of a bulk crystal in our DFT code (5 atoms): 5 s on 16 vCPUs (AMD EPYC).", "HSE06 band edges of a bulk crystal in our DFT code (5 atoms): 34 s on 16 vCPUs (AMD EPYC).", "r²SCAN+rVV10 relaxation of a slab in our DFT code, 3 runs (105 to 213 atoms): 170 to 1,338 s each on 16 vCPUs (Intel Xeon).", "r²SCAN+rVV10 single point of a slab in our DFT code (213 atoms): 385 s on 60 vCPUs (AMD EPYC).", "r²SCAN+rVV10 single point of a slab in our DFT code, 2 runs (105 to 108 atoms): 162 to 171 s each on 16 vCPUs (Intel Xeon)."]}